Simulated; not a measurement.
{"formula": "Ra2PaP3", "space_group": "C2/m", "property": "electric field gradients and quadrupole couplings", "method": {"name": "r²SCAN+rVV10", "program": "dft", "known_error": "In our tests on 74 crystals, 83 quadrupole couplings of various elements lay typically 10% from the measured ones, and within 25% four times in five, though small ones can be far off."}, "notes": ["The gradients are for atoms at rest. Vzz is the tensor's principal value of largest size. A site's number counts its element's sites in the structure's order.", "Spin–orbit coupling is left out, which can move the gradients at and beside Pa. In our tests it moved some heavy elements' by next to nothing, and Bi's in Bi₂Se₃ by over half.", "The remaining notes are on the crystal's structure and ground state.", "Nearly all the compounds of Ra from which the hull is built are copies of like elements' compounds, so a missing competing phase is likelier than usual.", "Few compounds of Pa have been made, so a missing competing phase is likelier than usual."], "caution": "Some of these results are doubtful; see the notes after them.", "values": {"sites": {"Ra1": {"Vzz_1e21_V_per_m2": -38.3, "asymmetry": 0.46}, "Ra2": {"Vzz_1e21_V_per_m2": 33.9, "asymmetry": 0.06}, "Ra3": {"Vzz_1e21_V_per_m2": -28.3, "asymmetry": 0.12}, "Pa": {"Vzz_1e21_V_per_m2": null}, "P1": {"Vzz_1e21_V_per_m2": 1.04, "asymmetry": 0.9, "Vzz_axis": "at 52° to its shortest bond (to Pa)"}, "P2": {"Vzz_1e21_V_per_m2": 0.93, "asymmetry": 0.89, "Vzz_axis": "at 48° to its shortest bond (to Pa)"}}}, "structure": {"cell": {"a": 7.632, "b": 13.169, "c": 7.913, "beta": 108.74}, "sites": [["Ra", "2a", 0, 0, 0], ["Ra", "2d", 0, 0.5, 0.5], ["Ra", "4g", 0, 0.342, 0], ["Pa", "4h", 0, 0.1676, 0.5], ["P", "4i", 0.1873, 0, 0.6971], ["P", "8j", 0.242, 0.1894, 0.2963]], "relaxed_in": "r²SCAN+rVV10", "starting_structure": "a guess, made by putting other elements into another crystal's structure, with its cell estimated from like compounds, by learned potentials and a fit to DFT's volumes"}, "ground_state": {"method": "r²SCAN+rVV10", "program": "dft", "energy_above_hull_meV_per_atom": 0, "magnetic_order": "none"}, "notes_on_the_results": {"notes": ["In 10²¹ V/m², Vzz comes out as +4.57 (asymmetry 0.14) at Pa. That isn't given as a value, since the f shell may be partly filled, and this calculation can't be relied on for which of its orbitals are filled.", "By Löwdin's projections, P1's p orbital along the axis of Vzz holds 1.25 electrons, and the two across it 1.28 each on average; P2's p orbital along the axis of Vzz holds 1.26 electrons, and the two across it 1.28 each on average. These counts move charge from anions to cations, so they compare only between sites with like neighbours, and to about 0.03 electron. In our tests an imbalance of under 0.2 electron followed the gradient poorly.", "We haven't compared a gradient at Ra1, Ra2 and Ra3 with measurement, so the known error doesn't cover it.", "Where the asymmetry is near 1, Vzz's sign and axis say little.", "The remaining notes are on the crystal's structure and ground state.", "At its size, the gap in r²SCAN+rVV10 is typically 20 to 40% too narrow, by our tests, and can be under half the real one."]}, "run_times": {"this_property": ["r²SCAN+rVV10 single point with electric field gradients (12 atoms, 96 k-points): 24 s on 16 vCPUs (Intel Xeon).", "r²SCAN+rVV10 single point (12 atoms, 96 k-points): 41 s on 16 vCPUs (Intel Xeon).", "Together these used 17 vCPU-minutes."]}}